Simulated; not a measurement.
{"film": "amorphous In–Mg oxide (In:Mg = 5:1)", "defect": "an oxygen vacancy", "series": "Oxygen vacancies in amorphous In–Mg oxide (In:Mg = 5:1), from site to site", "method": "Plane-wave PAW DFT in our DFT code, at the one k-point (¼, ¼, ¼) and at the film's own fixed lattice. r²SCAN found the structures, with the middle of a smooth cutoff at 330 eV in the searches and then at 540 eV. HSE06, DD-PBE0 and HISS are single points at those structures, at 510 eV. DD-PBE0 has 1/ε∞ = 0.254 of exact exchange, by the film's calculated ε∞, and HISS is a double range-separated hybrid. An even number of electrons was relaxed without spin, and then tested for a lower magnetic state in r²SCAN, but in the hybrids only at saddles with a narrow gap. \"HSE06, relaxed\" is no single point, but has each structure converged again in HSE06. At each charge DFT relaxed starting structures about the site, and for a full shell that stayed there a learned potential proposed more. The lowest form at the site was taken, which needn't be the lowest in the cell. Where hops were searched, it then settled, step by step, into any lower minimum that it reaches with its electrons kept, either over less than 0.2 eV or, if that minimum is no hop away, by a way no higher than its lowest hop. Values are for the settled form unless they say otherwise. A vacancy lies at that O site of the perfect film which is left over when all O are matched to those by the least movement, so it can move while trapped electrons stay on some of the same metals. An ionised one often settles at another site, and its main level then includes that move. Annealing, which wasn't done, would let an ionised one find lower sites and the glass close up further about it, and so raise its levels. Where no other start held two electrons, some moved metals or an O by 1 to 3 Å to make room for them, and how fast such a form arises is unknown. A hop moves an O or H by over 1.5 Å to another site, or changes what an H is bonded to. It keeps any trapped electrons at every minimum and saddle on its way, and in r²SCAN has a barrier back of at least 0.15 eV. Its barrier is r²SCAN's highest saddle over the start, with no zero-point energy or correction for images. Where it has several, those within 0.1 eV of that one were tested too, and some lower ones, as where its prefactor is large. Its rate adds the waiting time over any of them that lengthens the wait by a quarter or more in some method. An untested one may still be the slowest. A rate is along that one way, and counts no time in any minimum but the start. A hop's end may fall further. A single hop may be undone, so these aren't the activation energies of diffusion. Climbing-image nudged elastic bands (NEBs) ran towards the likeliest neighbouring minima. A saddle was sought at each hump, and any that converged was relaxed down both sides, until saddles, or NEBs with no hump, joined the two ends, or a few rounds had run. The lowest hops found are given, with each sort of end in turn. Rates are from harmonic transition-state theory with quantum modes and no thermal expansion, times Skodje and Truhlar's tunnelling factor for a parabolic barrier. A prefactor is one saddle's rate divided by exp(−barrier/kT), so it includes the zero-point energy, which the barrier leaves out. Every method's rate has r²SCAN's prefactor, in which any other mode within 15 cm⁻¹ of zero counts as 15. The modes are the whole cell's, at the lower cutoff. Structures and charges are r²SCAN's. A metal counts as bonded to O and to H within 2.65 and 2.45 Å for In and 2.65 and 2.45 Å for Mg. A bond to O is broken or made if it passes that by 0.15 Å on both sides. Coordinates are in Å from the O, the vacant site, the H or the middle of two H.", "film's_making": "The film is modelled by 6 cubic and periodic cells of 145 atoms, with no surface and no hydrogen of their own. They're fully oxidised (In at +3, Mg at +2), so no cation dopes them, and they have no carriers. A learned potential cooled each from a melt, at 30 K/ps from 1,900 to 700 K, at no pressure. Its cations began mixed at random, and cells so small can't show whether they would separate. 2 more of this film's cells were dropped for beginning to crystallise. r²SCAN relaxed the cells to zero pressure, though a cube keeps a shear stress, mostly of 1 to 2 GPa, and aged them: it put a vacancy (neutral, and +2) or a proton at each O, or a hydride beside each metal atom, relaxed, undid that and relaxed again, and kept forms that were over 0.04 eV lower with no O–O or metal–metal bond. A wider search can still find lower ones. A sputtered or ALD film isn't made so, and its structure may differ.", "known_errors": "A random sample of defects was repeated, across some tens of amorphous oxides of In or Sn with various other cations. At the same structures, 55 r²SCAN barriers differed in VASP by 0.04 eV (root mean square; 5% of their mean). Against the RPA at the same structures, 227 barriers differed by 14% of their mean in r²SCAN, 8% in HSE06, 7% in DD-PBE0 and 18% in HISS (root mean squares). On average r²SCAN's were 7% lower, and HISS's 7% higher. The following tests are of the same methods in amorphous In–Ga–Zn oxides, and not in this film. At 34 sites r²SCAN's search was repeated with twice the effort and another seed. Of their 50 lowest barriers, 37 stayed within 0.05 eV. The rest moved by a median of 24%, and three several-fold, mostly as the defect began in another form. At the full cutoff and with opposite finite differences, 12 hops' r²SCAN prefactors moved by 0.08 of a decade (root mean square; 20%), but the harmonic approximation itself wasn't tested. Converged again in cells eight times as large, in r²SCAN at the lower cutoff, 61 barriers moved by 0.10 eV (root mean square; 12% of their mean), and most where the defect rearranges the film widely. Nine more had saddles whose filled level lay over r²SCAN's conduction edge or within 0.3 eV of it, and at least four of those ionised. Even with their electrons kept at the defect, the nine fell by 25% on average (17% in HSE06 at those structures), and two by over 75%. ", "lab_check": "Nothing that this method gives for defects in this film has been checked against measurements. Against six measured amorphous oxides with Sn or Mg, HSE06's gaps were on average 31% too narrow, and HISS's and DD-PBE0's 12 and 15% off (root mean squares). What follows is of the same method in oxides of In, Ga and Zn alone. We found no measured barrier or rate that is known to be this defect's, so these values are unchecked. Models of films' anneals and transistors' drift that were built on like calculations have missed their tests against measurements.", "cell": {"atoms": "In50 Mg10 O85", "side_Å": 12.32, "film's_density_g/cm³": 6.47}, "site": "cell 5, site 67 (In3Mg), an O that was chosen at random, apart from its cell's others", "charges": [{"charge": "+2", "start": {"vacant_O_site_in_the_perfect_film": {"its_metals_(and_how_many_O_each_has)": "Mg at 1.98 Å (5 O), In at 2.17 Å (6 O), In at 2.18 Å (6 O), In at 2.24 Å (6 O)", "Bader_charge_e": -1.39, "electron's_potential_energy_over_the_mean_at_O_eV": 0.18}}, "search": "13 relaxations at neighbouring places, 27 NEBs and 29 saddles", "hops": [{"hop": "the vacancy moves", "saddles_on_the_way": 2, "at_the_highest": "a rearrangement on the way", "film's_change": {"furthest_move": "Mg by 2.03 Å", "move_over_0.5_Å": "1 Mg and 2 O", "bonds_broken": "2 In–O and 2 Mg–O", "bonds_made": "4 In–O and 3 Mg–O"}, "saddle": {"its_unstable_mode_moves_most": "Mg", "moving_O's_metals": "In at 2.04 Å (6 O), In at 2.08 Å (6 O), In at 2.12 Å (6 O), Mg at 2.53 Å (4 O)", "atoms_within_3.5_Å_of_the_moving_O_xyz": "O 0.00 0.00 0.00; In 0.85 -0.19 -1.84; In 0.42 -1.89 0.75; In 0.41 1.87 0.92; Mg -2.47 -0.30 -0.44; O -1.86 -1.77 0.52; O 0.61 2.26 -1.43; O -1.69 1.77 1.25; O 1.22 -2.42 -1.40; O 2.85 -0.11 -1.09; O -0.19 -1.77 2.79; O -0.68 -1.17 -3.07; O 0.37 1.40 3.12", "imaginary_wavenumber_cm⁻¹": 194}, "end": {"metals_about_the_emptied_site": "In3Mg"}, "end_over_the_start_eV": {"r²SCAN": -0.14, "HSE06": -0.13, "DD-PBE0": -0.13, "HISS": -0.12, "HSE06, relaxed": -0.14}, "barrier_eV": {"r²SCAN": 1.05, "HSE06": 1.14, "DD-PBE0": 1.14, "HISS": 1.27, "HSE06, relaxed": 1.14}, "barrier's_range_across_methods": {"eV": 0.22, "percent_of_their_mean": 19}, "zero-point_change_eV": -0.05, "rates": {"100 °C": {"prefactor_THz": 200.0, "log10_of_the_rate_per_second": {"r²SCAN": 0.1, "HSE06": -1.1, "DD-PBE0": -1.1, "HISS": -2.9, "HSE06, relaxed": -1.1}, "range_in_decades": 3.0}, "250 °C": {"prefactor_THz": 180.0, "log10_of_the_rate_per_second": {"r²SCAN": 4.1, "HSE06": 3.3, "DD-PBE0": 3.2, "HISS": 2.0, "HSE06, relaxed": 3.3}, "range_in_decades": 2.1}, "400 °C": {"prefactor_THz": 180.0, "log10_of_the_rate_per_second": {"r²SCAN": 6.4, "HSE06": 5.7, "DD-PBE0": 5.7, "HISS": 4.7, "HSE06, relaxed": 5.7}, "range_in_decades": 1.7}}}, {"hop": "the vacancy moves", "saddles_on_the_way": 2, "film's_change": {"furthest_move": "O by 2.49 Å", "move_over_0.5_Å": "4 O and 1 Mg", "bonds_broken": "2 In–O and 3 Mg–O", "bonds_made": "5 In–O and 4 Mg–O"}, "saddle": {"its_unstable_mode_moves_most": "O", "moving_O's_metals": "In at 2.03 Å (5 O), In at 2.21 Å (6 O), Mg at 2.42 Å (5 O), In at 2.50 Å (6 O)", "atoms_within_3.5_Å_of_the_moving_O_xyz": "O 0.00 0.00 0.00; In -0.94 1.57 -0.89; In 1.02 -1.90 -0.45; Mg -1.59 -1.36 1.22; O 0.59 -1.74 1.61; In 0.70 0.18 2.39; O -1.42 0.06 2.62; O -1.44 2.44 1.04; O 0.08 1.43 -2.73; In 2.00 0.88 -2.17; O 1.82 -1.25 -2.29; O -0.45 -2.88 -1.82", "imaginary_wavenumber_cm⁻¹": 150}, "end": {"metals_about_the_emptied_site": "In4"}, "end_over_the_start_eV": {"r²SCAN": 0.14, "HSE06": 0.12, "DD-PBE0": 0.12, "HISS": 0.13, "HSE06, relaxed": 0.09}, "barrier_eV": {"r²SCAN": 1.12, "HSE06": 1.11, "DD-PBE0": 1.11, "HISS": 1.16, "HSE06, relaxed": 1.11}, "barrier's_range_across_methods": {"eV": 0.05, "percent_of_their_mean": 4}, "zero-point_change_eV": 0.0, "other_saddles_that_slow_it": [{"over_r²SCAN's_highest_eV": {"r²SCAN": -0.07, "HSE06": 0.03, "DD-PBE0": 0.03, "HISS": 0.11}, "imaginary_wavenumber_cm⁻¹": 194, "zero-point_change_eV": -0.05, "prefactor_THz": {"100 °C": 200.0, "250 °C": 180.0, "400 °C": 180.0}}], "rates": {"100 °C": {"prefactor_THz": 2.5, "log10_of_the_rate_per_second": {"r²SCAN": -2.7, "HSE06": -2.6, "DD-PBE0": -2.7, "HISS": -3.4, "HSE06, relaxed": -2.6}, "range_in_decades": 0.8}, "250 °C": {"prefactor_THz": 2.6, "log10_of_the_rate_per_second": {"r²SCAN": 1.6, "HSE06": 1.7, "DD-PBE0": 1.7, "HISS": 1.2, "HSE06, relaxed": 1.7}, "range_in_decades": 0.5}, "400 °C": {"prefactor_THz": 2.7, "log10_of_the_rate_per_second": {"r²SCAN": 4.1, "HSE06": 4.1, "DD-PBE0": 4.1, "HISS": 3.7, "HSE06, relaxed": 4.1}, "range_in_decades": 0.4}}, "notes": ["Its rates count the other saddle given too, while the barrier and the prefactor beside them are those of r²SCAN's highest alone. A height over it is from single points at both saddles, as the search left them, with spin tested only at a narrow gap. Relaxed HSE06 takes HSE06's."]}, {"hop": "the vacancy moves", "saddles_on_the_way": 2, "at_the_highest": "a rearrangement on the way", "film's_change": {"furthest_move": "O by 2.27 Å", "move_over_0.5_Å": "4 O and 1 Mg", "bonds_broken": "3 In–O and 3 Mg–O", "bonds_made": "4 In–O and 4 Mg–O"}, "saddle": {"its_unstable_mode_moves_most": "Mg", "moving_O's_metals": "In at 2.05 Å (5 O), In at 2.13 Å (5 O), In at 2.17 Å (6 O)", "atoms_within_3.5_Å_of_the_moving_O_xyz": "O 0.00 0.00 0.00; In -1.59 0.46 -1.20; In 0.59 -2.05 -0.11; In 1.81 0.92 0.76; O 2.22 -1.32 1.00; O -2.83 -0.72 0.11; Mg -2.29 0.14 1.84; O -0.19 1.23 -2.70; O 2.51 1.43 -1.15; O -0.94 -0.65 2.93; Mg 1.75 0.24 -2.66; O -0.82 -3.10 0.93; O 1.63 1.04 2.79; O 0.46 -2.66 -2.13", "imaginary_wavenumber_cm⁻¹": 101}, "end": {"metals_about_the_emptied_site": "In3Mg"}, "end_over_the_start_eV": {"r²SCAN": -0.01, "HSE06": -0.04, "DD-PBE0": -0.04, "HISS": -0.03, "HSE06, relaxed": -0.06}, "barrier_eV": {"r²SCAN": 1.15, "HSE06": 1.26, "DD-PBE0": 1.26, "HISS": 1.44, "HSE06, relaxed": 1.25}, "barrier's_range_across_methods": {"eV": 0.29, "percent_of_their_mean": 23}, "zero-point_change_eV": -0.06, "rates": {"100 °C": {"prefactor_THz": 120.0, "log10_of_the_rate_per_second": {"r²SCAN": -1.5, "HSE06": -2.9, "DD-PBE0": -3.0, "HISS": -5.4, "HSE06, relaxed": -2.8}, "range_in_decades": 3.9}, "250 °C": {"prefactor_THz": 98.0, "log10_of_the_rate_per_second": {"r²SCAN": 2.9, "HSE06": 1.9, "DD-PBE0": 1.8, "HISS": 0.1, "HSE06, relaxed": 2.0}, "range_in_decades": 2.8}, "400 °C": {"prefactor_THz": 90.0, "log10_of_the_rate_per_second": {"r²SCAN": 5.3, "HSE06": 4.5, "DD-PBE0": 4.5, "HISS": 3.1, "HSE06, relaxed": 4.6}, "range_in_decades": 2.2}}}]}, {"charge": "0", "start": {"vacant_O_site_in_the_perfect_film": {"its_metals_(and_how_many_O_each_has)": "Mg at 1.98 Å (5 O), In at 2.17 Å (6 O), In at 2.18 Å (6 O), In at 2.24 Å (6 O)", "Bader_charge_e": -1.39, "electron's_potential_energy_over_the_mean_at_O_eV": 0.18}, "trapped_electrons": {"of_the_highest_filled_level": "In with 4 O has 25% (and gains 0.75 e), In with 5 O has 10% (and gains 0.31 e)", "closest_of_those_metals": "In–In at 3.23 Å, against 3.89 in the perfect film"}}, "search": "14 relaxations at neighbouring places, 15 NEBs and 14 saddles", "ionising": "It can give electrons to the conduction band. In r²SCAN the lowest such way found has its top 0.06 eV over the start. That is only an upper bound, and has no rate, since the band lies well over its true edge at this k-point.", "hops": "None with a converged saddle and its electrons trapped all the way was found within about 3.5 eV, which doesn't show that there is none.", "notes": ["The search went on past any minimum in which its electrons stayed on the same two metals, or in the same lone pair of a Sn, Sb or Ge, and counted that as its own site."]}], "note_on_the_runs": "A run of rough relaxations has up to four, with the time of all and the steps of the longest.", "run_times": ["rough r²SCAN relaxations of a search, in our DFT code, 8 runs (144 atoms): 87 to 533 s each on 4 vCPUs (AMD EPYC, Intel Xeon).", "rough r²SCAN bands, with their saddles and descents, in our DFT code, 42 runs (144 atoms): 132 to 2,722 s each on 4 vCPUs (AMD EPYC, Intel Xeon).", "r²SCAN saddle search and single point, in our DFT code, 4 runs (144 atoms): 210 to 411 s each on 8 vCPUs (AMD EPYC, Intel Xeon).", "single points in HSE06, DD-PBE0, HISS, with the search for lower states, in our DFT code, 4 runs (144 atoms): 572 to 1,113 s each on 16 vCPUs (AMD EPYC, Intel Xeon).", "HSE06 saddle search and single point, in our DFT code (144 atoms): 31 s on one H100.", "r²SCAN relaxation and single point, in our DFT code, 3 runs (144 atoms): 192 to 444 s each on 8 vCPUs (Intel Xeon).", "HSE06 relaxation and single point, in our DFT code, 2 runs (144 atoms): 589 to 637 s each on 16 vCPUs (AMD EPYC, Intel Xeon).", "the whole cell's rough r²SCAN force constants, by finite differences, in our DFT code, 4 runs (144 atoms): 141 to 160 s each on one H100.", "HSE06 saddle search and single point, in our DFT code, 2 runs (144 atoms): 527 to 683 s each on 16 vCPUs (AMD EPYC).", "single points in HSE06, DD-PBE0, HISS, with the search for lower states, in our DFT code, 2 runs (144 atoms): 37 to 39 s each on one H100.", "HSE06 relaxation and single point, in our DFT code (144 atoms): 23 s on one H100.", "single points in r²SCAN, HSE06, DD-PBE0, HISS, with the search for lower states, in our DFT code, 2 runs (144 atoms): 44 to 60 s each on one H100."]}